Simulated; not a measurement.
{"formula": "YMg3P3", "space_group": "P6_3/mmc", "property": "orbital make-up of the electronic states", "method": {"name": "r²SCAN, with Löwdin's projections of the states", "program": "our DFT code", "known_error": "In our tests on 61 crystals, our DFT code and VASP agreed within 0.05 eV on a centre and 1 point on a share nine times in ten, but another choice of orbitals often changes a share by 10 to 60% of itself, and typically moves a centre by 0.1 eV, or by 0.3 for an early metal's d and 0.7 for a metal's p."}, "notes": ["Our DFT code projects the states on free atoms' orbitals, made orthogonal by Löwdin's method, and our own script averages over energy, so counts and shares are approximate.", "A shell's centre is the mean energy of the middle 80% of its filled states, over all its element's atoms, and its marks are the means around their 10% and 90% points. Its count includes its share of the bonds, so a formally empty shell has one too.", "Energies are from the valence-band top, and states are counted down to −17 eV. A shell may have gaps between its marks, so its centre is a mean and needn't be a level. Weight in a distant band can pull a mark far out, and the centre too.", "The shares of the highest filled and the lowest empty state are means over any states that are degenerate with them. Those within 0.3 eV can differ, since a flatter band nearby can outweigh that state.", "The rest of the states lies in shells that aren't named, such as most elements' outer s, or in no orbital, as between the atoms. Most metals' empty p shells aren't projected on, so their neighbours' counts and shares take in part of that weight.", "The d shell of Y is wide enough to take in part of the neighbours' states, so its weight in the filled states can be too high.", "The remaining notes are on the crystal's structure and ground state.", "The gap in r²SCAN is typically 20 to 30% too narrow, by our tests."], "values": {"filled_shells": {"Y 4d": {"electrons_per_atom": 1.9, "centre_eV": null, "lower_mark_eV": null, "upper_mark_eV": -1.2}, "P 3p": {"electrons_per_atom": 4.8, "centre_eV": -1.94, "lower_mark_eV": -3.6, "upper_mark_eV": -0.7}}, "shares_within_0.3_eV_of_the_valence_band_top_percent": {"P 3p": 95, "Y 4d": 1, "the rest": 4}, "shares_within_0.3_eV_of_the_conduction_band_bottom_percent": {"Y 4d": 69, "P 3p": 13, "the rest": 19}, "shares_of_the_highest_filled_state_percent": {"P 3p": 96, "the rest": 4}, "shares_of_the_lowest_empty_state_percent": {"Y 4d": 70, "P 3p": 11, "the rest": 19}}, "structure": {"cell": {"a": 4.167, "c": 20.64}, "sites": [["Y", "2a", 0, 0, 0], ["Mg", "2c", "1/3", "2/3", 0.25], ["Mg", "4f", "1/3", "2/3", 0.6296], ["P", "2d", "1/3", "2/3", 0.75], ["P", "4f", "1/3", "2/3", 0.0785]], "relaxed_in": "r²SCAN", "starting_structure": "a guess, made by putting other elements into another crystal's structure, and relaxing or resizing it with learned potentials"}, "ground_state": {"method": "r²SCAN", "program": "our DFT code", "energy_above_hull_meV_per_atom": 52, "magnetic_order": "none"}, "notes_on_the_results": {"notes": ["Part of Y 4d lies far down, among the s bands, which pull its lower mark down to −9.1 eV, and can pull its centre too, which comes out at −2.97 eV, so neither is given as a value."]}, "run_times": {"this_property": ["Our DFT code, r²SCAN single point with density of states (14 atoms, 147 k-points, 675-point k-mesh for the density of states): 11 s on 16 vCPUs (AMD EPYC)."]}}